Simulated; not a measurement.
{"property": "how strain changes a point defect's energies", "host": "zinc-blende GaSb", "formula": "GaSb", "defect": "Mn on a site of Ga", "symbol": "Mn_Ga", "method": "Plane-wave PAW DFT, in a supercell of 256 sites with one k-point away from Γ, Gaussian smearing of 0.01 eV and no symmetry, at 0 K and without vibrations, dispersion or spin–orbit coupling. Each charge starts from its own lowest site, structure and spin, which a search of many sites, rebonded shapes and random moves had found in r²SCAN and HSE06, without strain. HSE06 relaxed the atoms to 0.005 eV/Å without strain, and to 0.01 at each strain of the series. DD-r²SCAN and r²SCAN each moved the atoms again, without strain. Each method has its own lattice and elastic constants, and its cutoff's middle is 390 eV in HSE06, 570 eV in DD-r²SCAN and 570 eV in r²SCAN. DD-r²SCAN is a dielectric-dependent global hybrid on r²SCAN, whose 6.5% of exact exchange is the inverse of r²SCAN's optical permittivity. Each relaxed cell was searched for lower electronic states, with an open shell's net spin held. A strained one starts from the unstrained structure and magnetic order, so another form may come lower under strain. Dipoles come from the stress less the perfect supercell's, averaged over the defect's own symmetry. Charged formation energies have Kumagai and Oba's correction, with r²SCAN's static permittivity and its slope in the strain. Their dipoles take the band edge's own slope, in place of the program's estimated offset.", "known_error": "Against measurements, and as a share of their mean size, HSE06 missed the volumes of 12 dopants in Si, Ge, GaAs and diamond by 20% on average, the pressure shifts of 16 levels in Si, Ge, GaAs and InP by 19%, and the traceless dipoles of 6 defects in Si and diamond by 26%, with every clear sign right. Most of those levels' shifts are largely the band's own. No other host was checked, and so no oxide or nitride.", "definitions": "Strain and stress are positive in tension. The conventional cell's a lies along x and its b in the plane of x and y, and tensors are listed as xx, yy, zz, yz, xz and xy. The elastic dipole is minus the formation energy's slope in the strain, with the atoms' chemical potentials fixed. The relaxation volume is that energy's slope in the pressure, where 1 Å³ is 6.24 meV/GPa. It's the crystal's change of volume at a fixed number of sites. An atom's listed neighbours are only its nearest, and may leave out bonds that are over about a tenth longer. A charged defect's values depend on where its electrons go, and have the Fermi level tied to the valence band's top unless they name the conduction band. Where a strain splits either edge, dipoles and slopes take its mean, while the series takes the highest valence state and the lowest conduction one. Under biaxial strain the crystal is a film on the named plane with a free face, and under uniaxial stress a bar along the named direction with free sides, both by linear elasticity.", "notes": [], "host_crystal": {"space_group": "F-43m", "a_b_c_Å": {"HSE06": [6.141, 6.141, 6.141], "DD-r²SCAN": [6.122, 6.122, 6.122], "r²SCAN": [6.132, 6.132, 6.132]}, "volume_per_atom_Å3": {"HSE06": 28.94, "DD-r²SCAN": 28.68, "r²SCAN": 28.82}, "bulk_modulus_GPa": {"HSE06": 54, "DD-r²SCAN": 55, "r²SCAN": 54}, "elastic_constants_in_HSE06_GPa": {"C11": 87, "C12": 37, "C44": 44}, "band_gap_eV": {"HSE06": 0.73, "DD-r²SCAN": 0.73, "r²SCAN": 0.42}, "gap_under_pressure_meV_per_GPa": {"HSE06": 153.1, "DD-r²SCAN": 144.9, "r²SCAN": 141.1}, "dipole_to_add_per_unit_charge_for_the_conduction_band_in_HSE06_eV": [8.2, 8.2, 8.2, 0.0, 0.0, 0.0]}, "states": [{"charge": -1, "net_spin_μB": 5, "structure_in_HSE06": {"point_group_within_0.04_Å": "-43m", "in_words": "One Mn has 4 Sb at 2.71 Å, and lies on a site of Ga, which in the perfect crystal has 4 neighbours at a mean 2.66 Å. The largest moments, in μB, are 4.58 on Mn.", "nearest_atoms_Å": ["Mn 0.00 0.00 0.00", "Sb -1.56 1.56 1.56", "Sb -1.56 -1.56 -1.56", "Sb 1.56 1.56 -1.56", "Sb 1.56 -1.56 1.56"]}, "Bader_charges_and_volumes_in_HSE06": "Mn +0.82 e and 18.2 Å³; the perfect host's Ga +0.44 e and 20.6 Å³; the perfect host's Sb -0.44 e and 37.3 Å³", "elastic_dipole_eV": {"HSE06": [1.7, 1.7, 1.7, 0.0, 0.0, 0.0], "DD-r²SCAN": [1.4, 1.4, 1.4, 0.0, 0.0, 0.0], "r²SCAN": [1.0, 1.0, 1.0, 0.0, 0.0, 0.0]}, "relaxation_volume_Å3": {"HSE06": 5.2, "DD-r²SCAN": 4.2, "r²SCAN": 3.1}, "relaxation_volume_with_the_Fermi_level_at_the_conduction_band_Å3": {"HSE06": -19.3, "DD-r²SCAN": -19.0, "r²SCAN": -19.5}, "slopes_of_the_formation_energy": {"meV_per_%_of_biaxial_strain": {"(0 0 1)": {"HSE06": -20, "DD-r²SCAN": -17, "r²SCAN": -12}}, "meV_per_%_of_strain_under_uniaxial_stress": {"[1 1 0]": {"HSE06": -10, "DD-r²SCAN": -8, "r²SCAN": -6}}}}], "agreement_of_the_methods": "Each of the defect's volumes and slopes has 3 methods. Of the 4 that aren't close to zero, they agree on every sign, and their range is a median 40% of the largest size.", "series_in_HSE06": {"hydrostatic_pressure": {"volume_change_%": [-1.5, 0.0, 1.5], "pressure_GPa": [0.83, 0.0, -0.77], "band_gap_eV": [0.858, 0.734, 0.612], "charge_-1": {"change_in_formation_energy_meV": [26, 0, -26], "mean_distance_from_Mn_to_its_4_nearest_Sb_Å": [2.691, 2.706, 2.721]}}, "biaxial_strain_on_(0 0 1)": {"strain_%": [-2.0, -1.0, 0.0, 1.0, 2.0], "stress_GPa": [-2.0, -0.96, 0.0, 0.9, 1.73], "volume_change_per_unit_strain": 1.16, "band_gap_eV": [0.836, 0.788, 0.734, 0.565, 0.399], "rise_of_the_valence_top_beyond_its_mean_slope_meV": [84, 40, 0, 73, 143], "what_spin–orbit_coupling_would_add_to_that_rise_meV": [4, 1, 0, -33, -59], "charge_-1": {"change_in_formation_energy_meV": [-52, -22, 0, -95, -190], "mean_distance_from_Mn_to_its_4_nearest_Sb_Å": [2.684, 2.695, 2.706, 2.718, 2.73]}}, "uniaxial_stress_along_[1 1 0]": {"strain_%": [-1.0, 0.0, 1.0], "stress_GPa": [-0.93, 0.0, 0.88], "volume_change_per_unit_strain": 0.56, "band_gap_eV": [0.717, 0.734, 0.653], "rise_of_the_valence_top_beyond_its_mean_slope_meV": [61, 0, 34], "what_spin–orbit_coupling_would_add_to_that_rise_meV": [-27, 0, -6], "charge_-1": {"change_in_formation_energy_meV": [-52, 0, -45], "mean_distance_from_Mn_to_its_4_nearest_Sb_Å": [2.701, 2.706, 2.712]}}}, "run_times": ["HSE06 relaxation and search for lower states of the perfect supercell, in the DFT code (256 atoms): 101 s on one H100.", "HSE06 relaxation and search for lower states, in the DFT code (256 atoms): 109 s on one H100.", "HSE06 relaxations and searches for lower states under strain of the perfect supercell, in the DFT code, 3 runs (256 atoms): 193 to 376 s each on one H100.", "HSE06 relaxations and searches for lower states under strain, in the DFT code (256 atoms): 840 s on one H100.", "DD-r²SCAN relaxation and search for lower states of the perfect supercell, in the DFT code (256 atoms): 174 s on one H200.", "DD-r²SCAN relaxation and search for lower states, in the DFT code (256 atoms): 216 s on one H100.", "r²SCAN relaxation and search for lower states of the perfect supercell, in the DFT code (256 atoms): 449 s on 32 vCPUs (AMD EPYC).", "r²SCAN relaxation and search for lower states, in the DFT code (256 atoms): 1,912 s on 32 vCPUs (AMD EPYC 9755)."]}